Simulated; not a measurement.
{"formula": "Bi3As", "space_group": "R3m", "property": "orbital make-up of the electronic states", "method": {"name": "r²SCAN+rVV10, with Löwdin's projections of the states", "program": "our DFT code", "known_error": "In our tests on 61 crystals, our DFT code and VASP agreed within 0.05 eV on a centre and 1 point on a share nine times in ten, but another choice of orbitals often changes a share by 10 to 60% of itself, and typically moves a centre by 0.1 eV, or by 0.3 for an early metal's d and 0.7 for a metal's p."}, "notes": ["Our DFT code projects the states on free atoms' orbitals, made orthogonal by Löwdin's method, and our own script averages over energy, so counts and shares are approximate.", "A shell's centre is the mean energy of the middle 80% of its filled states, over all its element's atoms, and its marks are the means around their 10% and 90% points. Its count includes its share of the bonds, so a formally empty shell has one too.", "Energies are from the Fermi level, and states are counted down to −17 eV. A shell may have gaps between its marks, so its centre is a mean and needn't be a level. Weight in a distant band can pull a mark far out, and the centre too.", "Densities of states are of both spins, and are converged to about 5%, except beside narrow peaks and in dips. Those at the Fermi level are averaged over about 0.1 eV, so beside a steep edge they take in its tail.", "The rest of the states lies in shells that aren't named, such as most elements' outer s, or in no orbital, as between the atoms.", "These states are calculated without spin–orbit coupling, which would split Bi 6p."], "caution": "The crystal's structure or ground state is in some doubt; see the notes after the results.", "structure": {"cell": {"a": 4.342, "c": 23.261}, "sites": [["Bi", "3a", 0, 0, 0], ["Bi", "3a", 0, 0, 0.2251], ["Bi", "3a", 0, 0, 0.4853], ["As", "3a", 0, 0, 0.7253]], "relaxed_in": "r²SCAN+rVV10", "starting_structure": "a guess, made by putting other elements into another crystal's structure, and relaxing or resizing it with learned potentials"}, "values": {"filled_shells": {"Bi 6s": {"electrons_per_atom": 1.9, "centre_eV": -10.88, "lower_mark_eV": -12.9, "upper_mark_eV": -6.2}, "Bi 6p": {"electrons_per_atom": 3.0, "centre_eV": -2.8, "lower_mark_eV": -7.8, "upper_mark_eV": -0.9}, "As 4s": {"electrons_per_atom": 1.8, "centre_eV": -10.66, "lower_mark_eV": -13.0, "upper_mark_eV": -5.8}, "As 4p": {"electrons_per_atom": 3.5, "centre_eV": -2.91, "lower_mark_eV": -6.9, "upper_mark_eV": -1.0}}, "states_at_the_fermi_level_per_eV_per_atom": 0.092, "mean_states_per_eV_per_atom_in_ranges_from_the_fermi_level": {"−1.5 to 0 eV": 0.48, "−0.3 to 0 eV": 0.17, "0 to 0.3 eV": 0.047, "0 to 1.5 eV": 0.45}, "shares_at_the_fermi_level_percent": {"Bi 6p": 58, "As 4p": 28, "Bi 6s": 9, "As 4s": 3, "the rest": 2}, "states_at_the_fermi_level_per_eV_per_atom_of_its_element": {"Bi 6s": 0.011, "Bi 6p": 0.072, "As 4s": 0.011, "As 4p": 0.1}}, "ground_state": {"method": "r²SCAN+rVV10", "program": "our DFT code", "energy_above_hull_meV_per_atom": 38, "magnetic_order": "none"}, "notes_on_the_results": {"notes": ["Within 1.5 eV of the Fermi level the density of states, per eV and atom and averaged over about 0.1 eV, is highest (0.79) at +0.85 eV. Within 1.5 eV of the Fermi level it is lowest (0.040) at +0.10 eV.", "The remaining notes are on the crystal's structure and ground state.", "Learned potentials relaxed some other structures of this formula and put them higher, and DFT didn't calculate them, so one may still be lower."]}, "run_times": {"this_property": ["Our DFT code, r²SCAN+rVV10 single point with density of states (4 atoms, 10×10×10 k-mesh, 18×18×18 k-mesh for the density of states): 29 s on 16 vCPUs (AMD EPYC)."]}}